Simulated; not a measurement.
{"series": "Thermal ALD from Ni(PF3)4 and Si2Cl6 and then H2", "what_changes": "the film or its face", "about": "These values are gathered from the members' own records, and the series may have further members that aren't given here. A pair of members is compared in the methods that have both. The methods disagree on it if two put it in opposite orders, each by more than any stated margin, and it's otherwise too close to tell if one is within that margin. Signs are counted likewise. A percentage is null where the mean size is within the margin. Agreement between methods doesn't show that they're right.", "quantities": [{"quantity": "the width of the film's window of self-limited growth up to 400 °C, in K (25 for each temperature in it)", "methods_and_checks": ["Our own mean-field simulations of thermal ALD on one face of the film, every 25 °C from 50 to 650 °C, with rate constants from plane-wave DFT: rev-vdW-DF2's structures and vibrations, and each functional's single points. Doses are 10 Pa of the precursor for 2 s and 100 Pa of each co-reactant for 10 s. optB88-vdW is close kin to rev-vdW-DF2, and RPBE has no dispersion, which can give a molecule a false barrier to landing. The model has only the film's own surface and buries free carbon only where a quantity says so, so it can miss the decomposition that ends a real window. It assumes that by-products never return, so that an uphill cycle can run, that a dose of Si or B limits itself, and that just one layer of a compound film can react in a cycle, and mixes freely. It also assumes that H and a co-reactant's own species don't crowd the precursor's, though in DFT's layers they do. Many windows rest on that, so a note gives rev-vdW-DF2's value with shared crowding where it differs. Each cycle has its own list of steps, whose choice can change a carbon-bearing precursor's growth hundreds of times, and decide whether there is any. A full layer can jam, since a step's products need their whole size in it, which can give a false lack of growth. Growth can be very sensitive to those sizes: making one residue 7% smaller cut one cycle's a hundredfold, and giving fragments that differ only in H their own sizes, in place of one, moved some onsets by over 200 K, in several functionals alike. Growth counts as the film's where it's near its composition, the precursor doesn't go on depositing with its residues, and no one foreign solid stays favoured, with over one atom a nm² of its foreign elements on the face, through all the doses (in unlimited growth, the precursor's) of the last cycle, or of most of the last ones where they swing. One usually is after some dose, so a real film may be impure. Growth doesn't count as self-limited where a longer dose of the precursor, or of a co-reactant with Al or Zn, was found to raise the deposit steeply, to several layers. All four functionals put every checked deposition from a halide, a carbonyl or RuO4 too far uphill, by about half of its enthalpy's mean size, so a lack of growth, or etching, may be false even where they agree. This model missed our pass mark against published processes (70% of each outcome right, and temperatures within 50 K, better than guessing their median and 75% in order). So did an earlier version, whose cases guided its changes. It ran at its own doses, on flat faces, and is fitted to no case, but wasn't built blind to any. Growth counted, self-limited or not, at any temperature that the paper tried, unless one foreign solid stayed favoured. The figures are rev-vdW-DF2's. Its new cases are too few for a pass. Of 6 processes that grew the metal, it grew it in 3, but all of those are just old cases with one more dose. In 6 that grew an oxide or a nitride, it grew no metal, but nothing else either. For 7 precursors, its temperatures of decomposition were a mean 219 K from the published ones (42% of the absolute temperature; +162 K with its sign), or 120 K (23%; +40 K) if their carbon can become graphite, against 85 K for guessing their median. Many of the published ones are only upper bounds, and one is disputed. On the old cases, which are no test of the changes, it grew the metal in 19 of the 24 that did (RPBE in 4, and rev-vdW-DF2 in 2 if every adsorbate crowds every other), and wrongly in 3 of the 11 that didn't. It was off by 78 K (16%; +58 K) in 18 lowest reported temperatures of growth, against 47 K for guessing, and by 267 K (50%; +255 K) in 8 of decomposition, or 126 K (24%; +37 K) with graphite, against 86 K. Temperatures outside 50 to 650 °C count as those ends, and without graphite 9 of the 15 precursors didn't decompose below 650 °C. Most of the processes that grew the metal burn the ligands of Ru, Rh or Ir, and none confirms the model's growth from a chloride, or of a silicide or an aluminide. The model also missed our pass mark on published processes for Co, Cu, Ni, Pt, W and four nitrides, with no silicide or aluminide among them. They were listed beforehand, but the model was then changed after runs on closely related cycles, and a few weren't calculated. In rev-vdW-DF2 it grew the metal in 13 of 15 that did (7 if every adsorbate crowds every other, and 4 in RPBE), though two of those were only a Cu precursor's own decomposition. The count stayed at 13 until more of nitrogen's steps were added, which made it 14, but that came after these results had been seen, so the gain is no test. It grew the metal in just 2 of 12 more that had been set aside as poorer tests. It grew a conducting nitride in 2 of 10 that did, and only from 450 °C. Of 28 that gave an oxide, another nitride or nothing, it wrongly grew the conductor in 11 (4 with that crowding), and nothing in 14. With O₂ or O₃ as the only co-reactant, all 12 processes of Co, Cu, Ni and W really gave oxides, but it gave the metal in 7. It was off by a mean 122 K (23% of the absolute temperature; +89 K with its sign) in 11 lowest reported temperatures of growth, most of all on the nitrides, against 79 K for guessing their median. In 11 temperatures of decomposition, many only bounds and none on Cu or Ni, it was off by 264 K (51%; +264 K), or 135 K (26%; +84 K) with graphite, against 66 K. Those figures count as 650 °C the 2 that didn't grow below that, and the 7 that didn't decompose (1 with graphite)."], "members": [{"member": "NiSi(010)", "rev-vdW-DF2": 0.0, "r²SCAN+rVV10": 0.0, "optB88-vdW": 0.0, "RPBE": 0.0}, {"member": "NiSi(111)", "rev-vdW-DF2": 0.0, "r²SCAN+rVV10": 0.0, "optB88-vdW": 0.0, "RPBE": 0.0}, {"member": "NiSi₂(111)", "rev-vdW-DF2": 0.0, "r²SCAN+rVV10": 0.0, "optB88-vdW": 0.0, "RPBE": 0.0}, {"member": "δ-Ni₂Si(100)", "note": "Any metal from the precursor by itself grows at this compound face's rates, though it would soon cover the face, so such growth may be false. Growth counts as self-limited at 125 °C in optB88-vdW, though it's unlimited at a lower temperature. Only thresholds tell the two apart, so it may still rise in step with the dose.", "rev-vdW-DF2": 0.0, "r²SCAN+rVV10": 0.0, "optB88-vdW": 0.0, "RPBE": 0.0}], "agreement": {"margin": 25.0, "all methods but RPBE": {"on_each_member's_sign": {"agree": 0, "disagree": 0, "too_close_to_tell": 4}, "on_each_pair's_order": {"agree": 0, "disagree": 0, "too_close_to_tell": 6}}, "all methods": {"on_each_member's_sign": {"agree": 0, "disagree": 0, "too_close_to_tell": 4}, "on_each_pair's_order": {"agree": 0, "disagree": 0, "too_close_to_tell": 6}}, "r²SCAN+rVV10 against rev-vdW-DF2": {"on_each_member's_sign": {"agree": 0, "disagree": 0, "too_close_to_tell": 4}, "on_each_pair's_order": {"agree": 0, "disagree": 0, "too_close_to_tell": 6}, "mean_difference": 0.0, "mean_absolute_difference_as_percent_of_the_mean_size": null, "mean_absolute_difference_in_changes_between_members_as_percent_of_their_mean_size": null}, "optB88-vdW against rev-vdW-DF2": {"on_each_member's_sign": {"agree": 0, "disagree": 0, "too_close_to_tell": 4}, "on_each_pair's_order": {"agree": 0, "disagree": 0, "too_close_to_tell": 6}, "mean_difference": 0.0, "mean_absolute_difference_as_percent_of_the_mean_size": null, "mean_absolute_difference_in_changes_between_members_as_percent_of_their_mean_size": null}, "RPBE against rev-vdW-DF2": {"on_each_member's_sign": {"agree": 0, "disagree": 0, "too_close_to_tell": 4}, "on_each_pair's_order": {"agree": 0, "disagree": 0, "too_close_to_tell": 6}, "mean_difference": 0.0, "mean_absolute_difference_as_percent_of_the_mean_size": null, "mean_absolute_difference_in_changes_between_members_as_percent_of_their_mean_size": null}}}]}